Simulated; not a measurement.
{"series": "Ni clusters on W(110), with half a layer of O in threefold hollows (2×1)", "what_changes": "the number of atoms", "about": "These values are gathered from the members' own records, and the series may have further members that aren't given here. A pair of members is compared in the methods that have both. The methods disagree on it if two put it in opposite orders, each by more than any stated margin, and it's otherwise too close to tell if one is within that margin. Signs are counted likewise. A percentage is null where the mean size is within the margin. Agreement between methods doesn't show that they're right.", "quantities": [{"quantity": "binding of the last atom, against a lone adatom, in eV", "methods_and_checks": ["Slab DFT in our DFT code, on the lowest flat and heaped clusters that a search with learned potentials and DFT found. Each semilocal method relaxed those, and any hybrid's or VASP's values are single points. A positive binding is a gain. One that breaks or much stretches a bond of the slab counts as reacted, and is used only where no other was found, or where most clusters react. A cluster is heaped if an atom sits on top of others, or stands over 1.2 Å above one and clearly further from the slab, so an upright one counts. Any other is called flat, and can be tilted, puckered or even three-dimensional. Either may be a saddle. This method missed our own marks against measurements. In r²SCAN+rVV10, dimers' binding on metals had a median error of 47% (0.09 eV; always guessing the measured median gives 34%), too strong in 6 of 14, with the right sign in 10 of 11 changes over 0.1 eV. Lone atoms' binding, nearly all on metals, had a median error of 26% (0.53 eV; always guessing the measured median gives 15%), too strong in 21 of 26, with the right sign in 48 of 62 changes over 0.1 eV. Whether the flat cluster of six is the lower gave the observed wetting in 50 of 59 pairs, and wrongly said 'wets' in 9 and 'does not wet' in 0, while guessing that metals alone are wetted gets 50. No nitride, silica or passivated face was among these. The search can miss a form's lowest cluster, and the slab, its mesh or a sheet's cell can be too small. A search of twice the effort from another seed, on 25 random pairs whose surface mostly stays intact, ended over 0.1 eV lower for 8 of 129 structures and as much higher for 1 (by at most 1.2 eV, or 11% of that one's binding against free atoms). It found 6 forms that the first hadn't, and missed 3. With a denser mesh (and a metal one layer thicker) or a wider sheet, the binding per atom of 12 clusters of four against free atoms moved by at most 0.09 eV (2%). Heaped less flat moved by at most 0.11 eV (10% of its mean size), but for one case whose new search missed the lowest heap, by 2.0 eV."], "members": [{"member": "2 atoms", "r²SCAN+rVV10": 0.27, "RPBE": 0.16}, {"member": "3 atoms", "note": "Its own record lists doubts.", "r²SCAN+rVV10": 0.38, "RPBE": 0.28}, {"member": "4 atoms", "note": "A reacted structure lies 0.8 eV lower in r²SCAN+rVV10. Its own record lists doubts.", "r²SCAN+rVV10": -0.33, "RPBE": -0.56}, {"member": "5 atoms", "note": "Its flat form's atoms differ in height by 0.9 Å, so that form isn't a level layer. A reacted structure lies 1.2 eV lower in r²SCAN+rVV10. Its own record lists doubts.", "r²SCAN+rVV10": 0.2}], "agreement": {"margin": 0.05, "RPBE against r²SCAN+rVV10": {"on_each_member's_sign": {"agree": 3, "disagree": 0}, "on_each_pair's_order": {"agree": 3, "disagree": 0}, "mean_difference": -0.147, "mean_absolute_difference_as_percent_of_the_mean_size": 44.9, "mean_absolute_difference_in_changes_between_members_as_percent_of_their_mean_size": 18.3}}}, {"quantity": "energy per atom over the bulk metal, in eV", "methods_and_checks": ["Slab DFT in our DFT code, on the lowest flat and heaped clusters that a search with learned potentials and DFT found. Each semilocal method relaxed those, and any hybrid's or VASP's values are single points. A positive binding is a gain. One that breaks or much stretches a bond of the slab counts as reacted, and is used only where no other was found, or where most clusters react. A cluster is heaped if an atom sits on top of others, or stands over 1.2 Å above one and clearly further from the slab, so an upright one counts. Any other is called flat, and can be tilted, puckered or even three-dimensional. Either may be a saddle. This method missed our own marks against measurements. In r²SCAN+rVV10, dimers' binding on metals had a median error of 47% (0.09 eV; always guessing the measured median gives 34%), too strong in 6 of 14, with the right sign in 10 of 11 changes over 0.1 eV. Lone atoms' binding, nearly all on metals, had a median error of 26% (0.53 eV; always guessing the measured median gives 15%), too strong in 21 of 26, with the right sign in 48 of 62 changes over 0.1 eV. Whether the flat cluster of six is the lower gave the observed wetting in 50 of 59 pairs, and wrongly said 'wets' in 9 and 'does not wet' in 0, while guessing that metals alone are wetted gets 50. No nitride, silica or passivated face was among these. The search can miss a form's lowest cluster, and the slab, its mesh or a sheet's cell can be too small. A search of twice the effort from another seed, on 25 random pairs whose surface mostly stays intact, ended over 0.1 eV lower for 8 of 129 structures and as much higher for 1 (by at most 1.2 eV, or 11% of that one's binding against free atoms). It found 6 forms that the first hadn't, and missed 3. With a denser mesh (and a metal one layer thicker) or a wider sheet, the binding per atom of 12 clusters of four against free atoms moved by at most 0.09 eV (2%). Heaped less flat moved by at most 0.11 eV (10% of its mean size), but for one case whose new search missed the lowest heap, by 2.0 eV."], "members": [{"member": "2 atoms", "r²SCAN+rVV10": 0.83, "RPBE": 0.63}, {"member": "3 atoms", "note": "Its own record lists doubts.", "r²SCAN+rVV10": 0.75, "RPBE": 0.57}, {"member": "4 atoms", "note": "A reacted structure lies 0.8 eV lower in r²SCAN+rVV10. Its own record lists doubts.", "r²SCAN+rVV10": 0.89, "RPBE": 0.74}, {"member": "5 atoms", "note": "Its flat form's atoms differ in height by 0.9 Å, so that form isn't a level layer. A reacted structure lies 1.2 eV lower in r²SCAN+rVV10. Its own record lists doubts.", "r²SCAN+rVV10": 0.86}], "agreement": {"margin": 0.04, "RPBE against r²SCAN+rVV10": {"on_each_member's_sign": {"agree": 3, "disagree": 0}, "on_each_pair's_order": {"agree": 3, "disagree": 0}, "mean_difference": -0.177, "mean_absolute_difference_as_percent_of_the_mean_size": 21.5, "mean_absolute_difference_in_changes_between_members_as_percent_of_their_mean_size": 35.7}}}, {"quantity": "heaped less flat, for the whole cluster (positive if flat is lower), in eV", "methods_and_checks": ["Slab DFT in our DFT code, on the lowest flat and heaped clusters that a search with learned potentials and DFT found. Each semilocal method relaxed those, and any hybrid's or VASP's values are single points. A positive binding is a gain. One that breaks or much stretches a bond of the slab counts as reacted, and is used only where no other was found, or where most clusters react. A cluster is heaped if an atom sits on top of others, or stands over 1.2 Å above one and clearly further from the slab, so an upright one counts. Any other is called flat, and can be tilted, puckered or even three-dimensional. Either may be a saddle. This method missed our own marks against measurements. In r²SCAN+rVV10, dimers' binding on metals had a median error of 47% (0.09 eV; always guessing the measured median gives 34%), too strong in 6 of 14, with the right sign in 10 of 11 changes over 0.1 eV. Lone atoms' binding, nearly all on metals, had a median error of 26% (0.53 eV; always guessing the measured median gives 15%), too strong in 21 of 26, with the right sign in 48 of 62 changes over 0.1 eV. Whether the flat cluster of six is the lower gave the observed wetting in 50 of 59 pairs, and wrongly said 'wets' in 9 and 'does not wet' in 0, while guessing that metals alone are wetted gets 50. No nitride, silica or passivated face was among these. The search can miss a form's lowest cluster, and the slab, its mesh or a sheet's cell can be too small. A search of twice the effort from another seed, on 25 random pairs whose surface mostly stays intact, ended over 0.1 eV lower for 8 of 129 structures and as much higher for 1 (by at most 1.2 eV, or 11% of that one's binding against free atoms). It found 6 forms that the first hadn't, and missed 3. With a denser mesh (and a metal one layer thicker) or a wider sheet, the binding per atom of 12 clusters of four against free atoms moved by at most 0.09 eV (2%). Heaped less flat moved by at most 0.11 eV (10% of its mean size), but for one case whose new search missed the lowest heap, by 2.0 eV."], "members": [{"member": "4 atoms", "note": "A reacted structure lies 0.8 eV lower in r²SCAN+rVV10. Its own record lists doubts.", "r²SCAN+rVV10": 0.8}, {"member": "5 atoms", "note": "Its flat form's atoms differ in height by 0.9 Å, so that form isn't a level layer. A reacted structure lies 1.2 eV lower in r²SCAN+rVV10. Its own record lists doubts.", "r²SCAN+rVV10": 0.51}]}]}